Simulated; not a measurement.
{"series": "Adsorption of AcOH on monoclinic ZrO₂(001)", "what_changes": "how the surface is ended", "about": "These values are gathered from the members' own records, and the series may have further members that aren't given here. A pair of members is compared in the methods that have both. The methods disagree on it if two put it in opposite orders, each by more than any stated margin, and it's otherwise too close to tell if one is within that margin. Signs are counted likewise. A percentage is null where the mean size is within the margin. Agreement between methods doesn't show that they're right.", "quantities": [{"quantity": "adsorption energy, in eV", "methods_and_checks": ["Plane-wave PAW DFT, with one adsorbate in a periodic slab's cell. A learned potential proposed the poses, r²SCAN+rVV10 relaxed the best, and the other functionals took its lowest structure, which they relaxed again on metals and left as it was elsewhere, so another form may be lower in them. Each value is for the lowest structure found in which the adsorbate stays whole, counted from the clean slab and the free adsorbate, and is negative for binding. A member that reacted in every start, or in effect in its lowest structure, is missing. Reactions weren't searched for and no barrier was calculated, so a member with no remark on a lower product may be only metastable too. Members can also differ in their cell, as each one's coverage shows, and unlike surfaces in their slab's thickness and in how fully they're ended."], "members": [{"member": "bare monoclinic ZrO₂(001)", "note": "0.9 per nm²; O bonded to the surface's Zr at 2.00 Å, hydrogen-bonded, with 1 Zr–O bond of the slab opened; counted from a metastable form of the clean slab", "r²SCAN+rVV10": -2.75, "rev-vdW-DF2": -2.36, "RPBE-D3": -1.76, "HSE06-D3": -2.84, "ωB97M-V": -2.9}, {"member": "fluorinated monoclinic ZrO₂(001), with 7.5 bridging F per nm²", "note": "0.9 per nm²; O bonded to the surface's Zr at 2.22 Å, hydrogen-bonded; its class is unchecked against measurements", "r²SCAN+rVV10": -1.58, "rev-vdW-DF2": -1.39, "RPBE-D3": -1.14, "HSE06-D3": -1.53, "ωB97M-V": -1.56}, {"member": "hydroxylated monoclinic ZrO₂(001), with 7.5 bridging OH per nm²", "note": "0.9 per nm²; O bonded to the surface's Zr at 2.32 Å, hydrogen-bonded; the search also met a lower product of a reaction, at -1.61 eV in r²SCAN+rVV10; its class is unchecked against measurements", "r²SCAN+rVV10": -1.35, "rev-vdW-DF2": -1.18, "RPBE-D3": -1.01, "HSE06-D3": -1.27, "ωB97M-V": -1.3}], "agreement": {"margin": 0.05, "all methods": {"on_each_member's_sign": {"agree": 3, "disagree": 0}, "on_each_pair's_order": {"agree": 3, "disagree": 0}}, "rev-vdW-DF2 against r²SCAN+rVV10": {"on_each_member's_sign": {"agree": 3, "disagree": 0}, "on_each_pair's_order": {"agree": 3, "disagree": 0}, "mean_difference": 0.25, "mean_absolute_difference_as_percent_of_the_mean_size": 13.2, "mean_absolute_difference_in_changes_between_members_as_percent_of_their_mean_size": 15.7}, "RPBE-D3 against r²SCAN+rVV10": {"on_each_member's_sign": {"agree": 3, "disagree": 0}, "on_each_pair's_order": {"agree": 3, "disagree": 0}, "mean_difference": 0.59, "mean_absolute_difference_as_percent_of_the_mean_size": 31.2, "mean_absolute_difference_in_changes_between_members_as_percent_of_their_mean_size": 46.4}, "HSE06-D3 against r²SCAN+rVV10": {"on_each_member's_sign": {"agree": 3, "disagree": 0}, "on_each_pair's_order": {"agree": 3, "disagree": 0}, "mean_difference": 0.0133, "mean_absolute_difference_as_percent_of_the_mean_size": 3.9, "mean_absolute_difference_in_changes_between_members_as_percent_of_their_mean_size": 12.1}, "ωB97M-V against r²SCAN+rVV10": {"on_each_member's_sign": {"agree": 3, "disagree": 0}, "on_each_pair's_order": {"agree": 3, "disagree": 0}, "mean_difference": -0.0267, "mean_absolute_difference_as_percent_of_the_mean_size": 3.9, "mean_absolute_difference_in_changes_between_members_as_percent_of_their_mean_size": 14.3}}}]}